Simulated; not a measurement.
{"series": "Wet etching by HF with H₃O⁺, with 3 further water molecules: Si–NHSiH₃, with NH₂ or F on the centre", "what_changes": "the number of F groups on the centre", "about": "These values are gathered from the members' own records, and the series may have further members that aren't given here. A pair of members is compared in the methods that have both. The methods disagree on it if two put it in opposite orders, each by more than any stated margin, and it's otherwise too close to tell if one is within that margin. Signs are counted likewise. A percentage is null where the mean size is within the margin. Agreement between methods doesn't show that they're right.", "quantities": [{"quantity": "the free-energy barrier at 25 °C, in kJ/mol, as the largest rise from the separate reactants, their complex or an intermediate", "methods_and_checks": ["Each cluster is a free molecule, whose name gives the bond that breaks after a dash, or as atoms 1 and 2 of its SMILES, and one step's rate isn't a film's etch rate. The functionals' values are def2-TZVPD single points by PySCF 2.15.1, in SMD water unless another continuum is named, on B3LYP-D4's structures, which a learned potential proposed, and with B3LYP-D4's vibrations. Any CCSD(T) is Psi4 1.11's DLPNO, with MP2's correction to the basis limit and ωB97M-V's solvation. The separate reactants are the cluster alone, and the etchant with its waters, each at 1 mol/L but for water, which is pure. Every method's barrier is along the path whose top is the lowest found by ωB97M-V, though it may start from a minimum beside that path, and every method's highest free energy is on that same path, which needn't be the lowest by the other methods. These calculations missed their check against measurements. ωB97M-V's barriers are 13 kJ/mol (17%) off on average for molecules in water, and order 49 of 53 clearly different pairs rightly, but its differences are about as far off as the measured ones are large. Against films' etch rates it's 27 kJ/mol (30%) off for Si, Ge and their compounds, and 44 (54%) too low for metals' oxides. It orders only 24 of 35 clear pairs of films rightly, and wrongly makes nitride faster than silica in dilute HF, and Ge slower than Si in H₂O₂.", "The etchant's parts start together, and the cost of bringing them together from a dilute bath is left out."]}, {"quantity": "the path's highest free energy above the separate reactants at 25 °C, in kJ/mol", "methods_and_checks": ["Each cluster is a free molecule, whose name gives the bond that breaks after a dash, or as atoms 1 and 2 of its SMILES, and one step's rate isn't a film's etch rate. The functionals' values are def2-TZVPD single points by PySCF 2.15.1, in SMD water unless another continuum is named, on B3LYP-D4's structures, which a learned potential proposed, and with B3LYP-D4's vibrations. Any CCSD(T) is Psi4 1.11's DLPNO, with MP2's correction to the basis limit and ωB97M-V's solvation. The separate reactants are the cluster alone, and the etchant with its waters, each at 1 mol/L but for water, which is pure. Every method's barrier is along the path whose top is the lowest found by ωB97M-V, though it may start from a minimum beside that path, and every method's highest free energy is on that same path, which needn't be the lowest by the other methods. These calculations missed their check against measurements. ωB97M-V's barriers are 13 kJ/mol (17%) off on average for molecules in water, and order 49 of 53 clearly different pairs rightly, but its differences are about as far off as the measured ones are large. Against films' etch rates it's 27 kJ/mol (30%) off for Si, Ge and their compounds, and 44 (54%) too low for metals' oxides. It orders only 24 of 35 clear pairs of films rightly, and wrongly makes nitride faster than silica in dilute HF, and Ge slower than Si in H₂O₂.", "The etchant's parts start together, and the cost of bringing them together from a dilute bath is left out."], "members": [{"member": "Si(NH₂)₃–NHSiH₃", "ωB97M-V": -27.4, "PBE0-D3(BJ)": -22.6, "r²SCAN-D4": -25.5, "LC-ωPBE-D3(BJ)": -26.1, "CCSD(T)": -23.8, "ωB97M-V in C-PCM": -28.6}, {"member": "Si(NH₂)₂F–NHSiH₃", "ωB97M-V": -6.3, "PBE0-D3(BJ)": -4.2, "r²SCAN-D4": -7.2, "LC-ωPBE-D3(BJ)": -3.7, "CCSD(T)": -5.2, "ωB97M-V in C-PCM": -11.6}, {"member": "Si(NH₂)F₂–NHSiH₃", "ωB97M-V": 22.2, "PBE0-D3(BJ)": 28.4, "r²SCAN-D4": 24.3, "LC-ωPBE-D3(BJ)": 27.5, "ωB97M-V in C-PCM": 20.8}, {"member": "SiF₃–NHSiH₃", "ωB97M-V": 34.1, "PBE0-D3(BJ)": 39.4, "r²SCAN-D4": 31.7, "LC-ωPBE-D3(BJ)": 39.3, "CCSD(T)": 39.2, "ωB97M-V in C-PCM": 51.9}], "agreement": {"margin": 4.0, "all methods": {"on_each_member's_sign": {"agree": 3, "disagree": 0, "too_close_to_tell": 1}, "on_each_pair's_order": {"agree": 6, "disagree": 0}}, "PBE0-D3(BJ) against ωB97M-V": {"on_each_member's_sign": {"agree": 4, "disagree": 0}, "on_each_pair's_order": {"agree": 6, "disagree": 0}, "mean_difference": 4.6, "mean_absolute_difference_as_percent_of_the_mean_size": 20.4, "mean_absolute_difference_in_changes_between_members_as_percent_of_their_mean_size": 6.0}, "r²SCAN-D4 against ωB97M-V": {"on_each_member's_sign": {"agree": 4, "disagree": 0}, "on_each_pair's_order": {"agree": 6, "disagree": 0}, "mean_difference": 0.175, "mean_absolute_difference_as_percent_of_the_mean_size": 8.1, "mean_absolute_difference_in_changes_between_members_as_percent_of_their_mean_size": 7.7}, "LC-ωPBE-D3(BJ) against ωB97M-V": {"on_each_member's_sign": {"agree": 3, "disagree": 0, "too_close_to_tell": 1}, "on_each_pair's_order": {"agree": 6, "disagree": 0}, "mean_difference": 3.6, "mean_absolute_difference_as_percent_of_the_mean_size": 16.0, "mean_absolute_difference_in_changes_between_members_as_percent_of_their_mean_size": 6.9}, "ωB97M-V in C-PCM against ωB97M-V": {"on_each_member's_sign": {"agree": 4, "disagree": 0}, "on_each_pair's_order": {"agree": 6, "disagree": 0}, "mean_difference": 2.47, "mean_absolute_difference_as_percent_of_the_mean_size": 28.6, "mean_absolute_difference_in_changes_between_members_as_percent_of_their_mean_size": 32.6}, "CCSD(T) against ωB97M-V": {"on_each_member's_sign": {"agree": 3, "disagree": 0}, "on_each_pair's_order": {"agree": 3, "disagree": 0}, "mean_difference": 3.27, "mean_absolute_difference_as_percent_of_the_mean_size": 14.5, "mean_absolute_difference_in_changes_between_members_as_percent_of_their_mean_size": 6.5}}}]}